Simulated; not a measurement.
{"material": "amorphous Si₆₃Al₂₈La₉ oxide", "family": "silicate, aluminate and oxynitride glasses", "design": {"Al": 28, "Mg": 0, "Sr": 0, "La": 9, "Y": 0, "Sc": 0, "Ta": 0, "Ti": 0, "nitrogen": 0}, "nominal_atomic_percent": {"Si": 22.38, "Al": 9.95, "La": 3.2, "O": 64.48}, "method": "One small cell of this glass, which a learned potential quenched from the melt. r²SCAN in the DFT code relaxed the atoms without spin, in a cell whose volume the potential had set, and HSE06 was run on the result. A gap lies between a cell's highest filled and lowest empty levels at Γ, so tail and defect states count. The formation energy is from the elements' crystals and O₂ and N₂ molecules, with no correction. The quench is many orders of magnitude faster than any real melt's, and the glass has no hydrogen or pores, so a deposited film may be denser or lighter. This composition may crystallise or unmix when it is really melted.", "check_against_measurements": "None of these values has been checked against measurements.", "atoms_in_the_cell": {"Al": 7, "La": 3, "O": 51, "Si": 18}, "shows_crystalline_order": false, "formation_energy_ev_per_atom": -3.046, "r2scan_gap_ev": 4.223, "hse06_gap_ev": 5.7, "relaxation": {"converged": true, "steps": 8, "energy_change_ev": -0.085, "largest_force_left_ev_per_angstrom": 0.027}, "structure_from_the_learned_potential": {"cubic_cell_side_angstrom": 10.497, "positions_angstrom": {"Al": [[7.818, 5.578, 4.537], [1.585, 7.92, 4.652], [6.203, 0.276, 4.293], [3.433, 10.298, 6.085], [3.699, 2.277, 4.197], [0.198, 5.156, 3.355], [5.049, 4.423, 1.241]], "La": [[8.027, 3.76, 7.994], [3.393, 9.727, 2.746], [7.289, 0.969, 0.629]], "O": [[2.846, 2.963, 5.49], [8.702, 9.455, 3.051], [4.63, 0.016, 7.32], [0.098, 6.862, 9.928], [1.99, 0.482, 6.815], [8.442, 2.405, 6.363], [0.792, 9.117, 3.625], [6.886, 5.392, 6.041], [1.923, 5.811, 0.992], [4.299, 3.809, 10.302], [3.866, 8.807, 9.056], [6.037, 7.714, 9.742], [6.095, 9.353, 3.183], [10.0, 5.645, 1.832], [9.674, 0.174, 5.226], [1.669, 6.283, 3.615], [8.782, 0.29, 7.721], [0.553, 9.999, 8.839], [8.9, 2.562, 9.947], [9.667, 5.487, 4.868], [3.892, 4.993, 2.438], [9.611, 5.809, 7.562], [2.9, 0.679, 9.289], [5.555, 4.605, 8.037], [3.004, 8.91, 5.024], [4.39, 0.602, 4.616], [0.816, 2.213, 0.875], [7.503, 7.9, 1.355], [3.841, 6.191, 9.203], [5.466, 0.366, 9.928], [10.475, 0.944, 2.865], [9.093, 8.3, 8.309], [2.56, 1.682, 2.912], [5.288, 7.171, 7.297], [1.3, 4.901, 6.284], [7.612, 4.138, 3.61], [3.372, 7.642, 2.266], [4.029, 5.294, 5.975], [0.235, 4.361, 10.013], [0.693, 3.521, 3.227], [5.206, 3.085, 4.045], [7.048, 1.428, 3.239], [0.735, 2.091, 8.721], [7.101, 0.149, 5.719], [6.151, 3.094, 1.618], [8.785, 10.108, 10.257], [0.621, 7.407, 5.985], [8.104, 6.195, 9.673], [7.534, 7.154, 3.906], [6.17, 5.665, 0.867], [3.018, 3.972, 7.975]], "Si": [[7.445, 8.395, 2.913], [4.741, 7.494, 8.819], [6.969, 6.856, 0.235], [2.8, 6.15, 2.317], [4.119, 4.595, 8.954], [4.302, 10.408, 8.902], [5.438, 5.658, 6.715], [10.023, 10.145, 3.732], [0.407, 5.657, 0.492], [2.792, 4.26, 6.392], [0.039, 2.742, 10.048], [0.087, 5.934, 6.213], [6.562, 3.006, 3.204], [9.387, 6.849, 8.876], [9.435, 9.82, 8.829], [8.491, 0.774, 6.202], [1.012, 2.142, 2.494], [1.554, 0.7, 8.358]]}}, "structure_relaxed_by_dft": {"cubic_cell_side_angstrom": 10.497, "positions_angstrom": {"Al": [[7.793, 5.576, 4.513], [1.583, 7.945, 4.644], [6.208, 0.273, 4.307], [3.457, 10.286, 6.075], [3.678, 2.28, 4.203], [0.195, 5.169, 3.349], [5.062, 4.429, 1.23]], "La": [[8.03, 3.74, 7.998], [3.461, 9.73, 2.716], [7.335, 0.898, 0.649]], "O": [[2.808, 2.966, 5.491], [8.684, 9.474, 3.076], [4.641, 0.008, 7.329], [0.121, 6.854, 9.932], [2.015, 0.478, 6.803], [8.368, 2.377, 6.377], [0.767, 9.136, 3.646], [6.859, 5.406, 6.008], [1.923, 5.771, 1.001], [4.309, 3.794, 10.295], [3.858, 8.8, 9.048], [6.045, 7.722, 9.724], [6.096, 9.367, 3.165], [9.987, 5.659, 1.832], [9.663, 0.172, 5.259], [1.667, 6.303, 3.606], [8.77, 0.3, 7.757], [0.585, 10.0, 8.803], [8.902, 2.535, 9.908], [9.658, 5.506, 4.866], [3.914, 5.03, 2.428], [9.616, 5.824, 7.563], [2.924, 0.68, 9.281], [5.555, 4.616, 8.028], [3.027, 8.903, 4.992], [4.391, 0.605, 4.608], [0.78, 2.19, 0.895], [7.491, 7.938, 1.336], [3.861, 6.181, 9.218], [5.47, 0.327, 9.96], [10.423, 0.981, 2.913], [9.136, 8.306, 8.302], [2.533, 1.663, 2.926], [5.271, 7.175, 7.288], [1.3, 4.92, 6.288], [7.595, 4.132, 3.603], [3.344, 7.668, 2.218], [4.022, 5.286, 5.978], [0.214, 4.341, 10.032], [0.71, 3.544, 3.221], [5.177, 3.098, 4.052], [7.033, 1.434, 3.261], [0.755, 2.085, 8.729], [7.096, 0.099, 5.73], [6.135, 3.083, 1.622], [8.855, 10.085, 10.276], [0.622, 7.431, 5.983], [8.123, 6.218, 9.678], [7.534, 7.15, 3.869], [6.195, 5.67, 0.868], [3.017, 3.955, 7.979]], "Si": [[7.449, 8.407, 2.897], [4.74, 7.491, 8.814], [6.972, 6.867, 0.224], [2.796, 6.162, 2.308], [4.126, 4.592, 8.961], [4.317, 10.392, 8.909], [5.43, 5.666, 6.707], [10.005, 10.162, 3.76], [0.401, 5.644, 0.497], [2.787, 4.259, 6.399], [0.039, 2.718, 10.05], [0.084, 5.96, 6.209], [6.534, 2.999, 3.202], [9.4, 6.861, 8.885], [9.475, 9.821, 8.831], [8.474, 0.744, 6.232], [0.99, 2.142, 2.513], [1.586, 0.704, 8.343]]}}, "run_times": ["a learned potential's quench at 7 K/ps in LAMMPS, 4 melts to a run, 4 runs (397 to 402 atoms): 3,815 to 3,900 s each on 4 vCPUs (AMD EPYC).", "a learned potential's quench of 6 small cells in LAMMPS (79 atoms): 196 s on 4 vCPUs (AMD EPYC).", "r²SCAN relaxation, 6 runs (79 to 81 atoms): 33 to 134 s each on 16 vCPUs (AMD EPYC, Intel Xeon).", "r²SCAN single point, 6 runs (79 to 81 atoms): 6 to 14 s each on 16 vCPUs (AMD EPYC, Intel Xeon).", "HSE06 single point, 6 runs (79 to 81 atoms): 11 to 35 s each on 16 vCPUs (AMD EPYC, Intel Xeon)."]}